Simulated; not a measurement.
{"formula": "InTaTeO5(TeO3)", "space_group": "Pca2_1", "property": "orbital make-up of the electronic states", "method": {"name": "r²SCAN, with Löwdin's projections of the states", "program": "our DFT code", "known_error": "In our tests on 61 crystals, our DFT code and VASP agreed within 0.05 eV on a centre and 1 point on a share nine times in ten, but another choice of orbitals often changes a share by 10 to 60% of itself, and typically moves a centre by 0.1 eV, or by 0.3 for an early metal's d and 0.7 for a metal's p."}, "notes": ["Our DFT code projects the states on free atoms' orbitals, made orthogonal by Löwdin's method, and our own script averages over energy, so counts and shares are approximate.", "A shell's centre is the mean energy of the middle 80% of its filled states, over all its element's atoms, and its marks are the means around their 10% and 90% points. Its count includes its share of the bonds, so a formally empty shell has one too.", "What a shell has below the lowest energy that is counted, as in the 2s bands of N, O and F, is left out, so its count can be short.", "Energies are from the valence-band top, and states are counted down to −12 eV, or −17 for In 5s and Te 5s. A shell may have gaps between its marks, so its centre is a mean and needn't be a level. Weight in a distant band can pull a mark far out, and the centre too.", "The shares of the highest filled and the lowest empty state are means over any states that are degenerate with them. Those within 0.3 eV can differ, since a flatter band nearby can outweigh that state.", "The rest of the states lies in shells that aren't named, such as most elements' outer s, or in no orbital, as between the atoms. Most metals' empty p shells aren't projected on, so their neighbours' counts and shares take in part of that weight.", "These states are calculated without spin–orbit coupling, which would split In 5p, Ta 5d and Te 5p.", "The remaining notes are on the crystal's structure and ground state.", "The gap in r²SCAN is typically 20 to 30% too narrow, by our tests."], "structure": {"cell": {"a": 7.605, "b": 10.909, "c": 7.695}, "sites": [["In", "4a", 0.0045, 0.0124, 0], ["Ta", "4a", 0.019, 0.5029, 0.4987], ["Te", "4a", 0.208, 0.7479, 0.1475], ["Te", "4a", 0.2353, 0.2157, 0.2422], ["O", "4a", 0.0175, 0.536, 0.2571], ["O", "4a", 0.0512, 0.1258, 0.7005], ["O", "4a", 0.0627, 0.0905, 0.2709], ["O", "4a", 0.0646, 0.6769, 0.9736], ["O", "4a", 0.0812, 0.673, 0.5634], ["O", "4a", 0.1882, 0.162, 0.989], ["O", "4a", 0.2427, 0.4517, 0.0077], ["O", "4a", 0.2487, 0.8962, 0.5171]], "relaxed_in": "r²SCAN", "starting_structure": "a guess, made by putting other elements into another crystal's structure, and relaxing or resizing it with learned potentials"}, "values": {"filled_shells": {"In 5s": {"electrons_per_atom": 0.5, "centre_eV": -5.97, "lower_mark_eV": -8.3, "upper_mark_eV": -3.7}, "In 5p": {"electrons_per_atom": 0.7, "centre_eV": -4.36, "lower_mark_eV": -6.5, "upper_mark_eV": -2.2}, "Ta 5d": {"electrons_per_atom": 2.3, "centre_eV": -4.02, "lower_mark_eV": -6.0, "upper_mark_eV": -2.0}, "Te 5s": {"electrons_per_atom": 1.4, "centre_eV": -8.67, "lower_mark_eV": -11.0, "upper_mark_eV": -1.4}, "Te 5p": {"electrons_per_atom": 1.8, "centre_eV": -4.85, "lower_mark_eV": -6.6, "upper_mark_eV": -1.7}, "O 2p": {"electrons_per_atom": 4.9, "centre_eV": -3.16, "lower_mark_eV": -6.2, "upper_mark_eV": -1.2}}, "shares_within_0.3_eV_of_the_valence_band_top_percent": {"O 2p": 97, "Te 5s": 1, "Te 5p": 1, "Ta 5d": 1, "the rest": 1}, "shares_within_0.3_eV_of_the_conduction_band_bottom_percent": {"Te 5p": 37, "In 5s": 18, "O 2p": 17, "Ta 5d": 10, "In 5p": 1, "the rest": 17}, "shares_of_the_highest_filled_state_percent": {"O 2p": 97, "Te 5s": 1, "Ta 5d": 1, "Te 5p": 1, "the rest": 1}, "shares_of_the_lowest_empty_state_percent": {"Te 5p": 41, "In 5s": 19, "O 2p": 17, "Ta 5d": 3, "In 5p": 1, "the rest": 19}}, "ground_state": {"method": "r²SCAN", "program": "our DFT code", "energy_above_hull_meV_per_atom": 2, "magnetic_order": "none"}, "run_times": {"this_property": ["Our DFT code, r²SCAN single point with density of states (48 atoms, 48 k-points, 320-point k-mesh for the density of states): 3.8 min on 16 vCPUs (AMD EPYC)."]}}